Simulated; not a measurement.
{"formula": "Pb4Sn3WO13", "space_group": "R3m", "property": "Bader charges", "method": {"name": "r²SCAN, with Bader's analysis of the density", "program": "our DFT code", "known_error": "In our tests on over 100 crystals, our DFT code's and VASP's mean charges of an element differed by 0.01 e in the median, and by about 0.3 e at most, in perchlorates, where our DFT code's match a calculation with all the electrons."}, "notes": ["Sites are numbered by element in the order of the structure's list, and are given only where an element's atoms differ by 0.05 e or more.", "A Bader charge is not an oxidation state: in a salt it's usually smaller, and in an alloy it also counts how the atoms share the space.", "Our own script averages the atoms' charges, and gives any maximum of the density on a bond between two like atoms of a non-metal or metalloid to those atoms.", "The values leave out spin–orbit coupling.", "The remaining notes are on the crystal's structure and ground state.", "The gap in r²SCAN is typically 20 to 30% too narrow, by our tests.", "With spin–orbit coupling a gap in r²SCAN is usually too narrow, so it needn't be nearer the real one than the gap without."], "values": {"mean_charges_e": {"Pb": 1.4, "Sn": 2.6, "W": 3.17, "O": -1.27}, "charges_of_unlike_sites_e": {"O1": -1.2, "O2": -1.23, "O3": -1.31, "O4": -1.31, "O5": -1.26}, "mean_basin_volumes_Å3": {"Pb": 21.7, "Sn": 9.9, "W": 8.6, "O": 13.4}}, "structure": {"cell": {"a": 7.476, "c": 18.558}, "sites": [["Pb", "3a", 0, 0, 0], ["Pb", "9b", 0.1662, 0.8338, 0.8345], ["Sn", "9b", 0.1675, 0.8325, 0.3298], ["W", "3a", 0, 0, 0.4944], ["O", "3a", 0, 0, 0.1289], ["O", "9b", 0.1217, 0.8783, 0.4382], ["O", "9b", 0.1348, 0.8652, 0.6915], ["O", "9b", 0.2017, 0.7983, 0.9686], ["O", "9b", 0.2092, 0.7908, 0.2202]], "relaxed_in": "r²SCAN", "starting_structure": "a guess, made by putting other elements into another crystal's structure, and relaxing or resizing it with learned potentials"}, "ground_state": {"method": "r²SCAN", "program": "our DFT code", "energy_above_hull_meV_per_atom": 0, "magnetic_order": "none"}, "run_times": {"this_property": ["Our DFT code, r²SCAN single point with Bader charges (21 atoms, 5×5×5 k-mesh): 33 s on 4 vCPUs (AMD EPYC)."]}}